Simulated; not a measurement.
{"material": "P6₃/mmc Sr(0001) on R-3m YOF(0001)", "family": "metals on semiconductors and insulators", "design": {"substrate": "YOF", "film": "Sr", "fit": 1}, "method": "One abrupt interface between two stoichiometric slabs in vacuum, at 0 K, with the film strained to the substrate. Indices are on the axes of each space group's standard setting. Each crystal was relaxed beforehand in r²SCAN+rVV10 in VASP. The learned potential PET-MAD ranked its faces and endings, and with D3 chose the arrangement, and but for magnetic metals and some other magnets set the film's thinning and inner displacements and each slab's far face, which DFT holds as they are. r²SCAN+rVV10 in our DFT code (PAW, 480 eV, dipole correction) relaxed up to 6 Å on each side of the interface, and the same atoms of each slab alone, for up to three pairs of endings. The values are those of the pair with the highest work of separation less the cost of its two cuts, which is the potential's less what the bare slabs gain in DFT. Band edges are those of the unstrained bulk crystals in HSE06, plus any spin–orbit shift from r²SCAN in VASP, lined up by the atoms' potentials in each slab's middle, and followed to the interface along any field there.", "check_against_measurements": {"summary": "The barriers were compared with published measurements on 249 pairs, whatever face was measured and with a pair's two barriers related by its measured gap, and were 0.45 eV off for electrons and 0.53 for holes (root mean square), with the largest misses on wide gaps. Their differences between two substrates under one metal beat predicting none, though for electrons only narrowly without the gaps of over 5 eV, but those between two metals on one substrate didn't: they were 0.44 eV off against 0.38, though 70% of those measured at 0.2 eV or more had the right sign. The works were compared with those of 62 pairs, mostly from liquid drops on ceramics or glass and then raised by 28% (the median by which the solid metals' calculated surface energies exceed their liquids' measured surface tensions), and were 0.76 J/m² too high on average, most of all on nitrides, SiC and diamond, and their differences were worse than predicting none (1.04 against 0.54 J/m²). The dipole is unchecked. Where two metals' barriers were calculated to differ by 0.65 eV or more, the measured difference was typically a third of that, so a ranking of metals is the calculation's, and may not hold in real contacts. The 25 electron barriers that were calculated at 0.6 eV or less, with 1.5 eV or more for holes, were 0.5 eV too low on average. About a fifth of the library was added after this comparison: most of its magnets, ordered alloys and semimetals, every crystal of over 24 atoms, and those with Pr, Nd or a noble gas. Eleven electron barriers with those metals, seven of them Cr's, were then 0.77 eV off, or 0.43 without Cr on BN, which was 2.2 eV too low. Three more were stopped unfinished.", "properties": {"electron barrier": {"bar": "missed, with an error in a change of substrate of 0.63 eV, against a bar of 0.40 and 1.31 for predicting no change", "least_change_taken_as_resolved": "0.65 eV"}, "hole barrier": {"bar": "missed, with an error in a change of substrate of 0.80 eV, against a bar of 0.40 and 1.71 for predicting no change", "least_change_taken_as_resolved": "0.8 eV"}}, "failed": {"a barrier's change between two metals on one substrate": "an error of 0.44 eV, against a bar of 0.40 and 0.38 for predicting no change", "work of separation": "an error in a change of 1.04 J/m², against a bar of 0.45 and 0.54 for predicting no change"}}, "known_limit": "Against measurements of liquid metals on crystals with a gap, this method's works of separation did worse than predicting no change. They are those of ideal, clean faces, and can be many times the measured ones, above all on diamond, SiC and nitrides. Our DFT code often warns that a k-mesh, which is shifted off Γ, lacks the crystal's symmetry. For 107 bulk crystals with that warning, the HSE06 gaps were within 0.1 eV of VASP's. Its effect on the slabs is untested.", "warnings": ["Nothing tests how far the two crystals would react in time, or whether this interface could be grown. Other faces, endings or oxygen contents can give very different values."], "substrate": {"formula": "YOF", "space_group": "R-3m", "lattice_lengths_A": [3.786, 3.786, 18.832], "face": "(0001)", "cells_in_the_ending": 1, "outer_planes_before_relaxing": "F, Y at 1.0 Å, O at 1.6 Å", "on_the_relaxed_bare_face": "each element's outermost atom lies at a depth of 0.0 Å for F, 1.1 Å for Y and 1.6 Å for O", "hse06_gap_eV": 6.66, "r2scan_rvv10_gap_without_spin_orbit_coupling_eV": 5.47, "spin_orbit_coupling_included": true, "bare_ionisation_energy_eV": 7.53, "bare_electron_affinity_eV": 0.87}, "film": {"formula": "Sr", "space_group": "P6_3/mmc", "lattice_lengths_A": [4.275, 4.275, 7.102], "face": "(0001)", "cells_in_the_ending": 1, "outer_planes_before_relaxing": "Sr, Sr at 3.6 Å", "note": "The lattice lengths are the unstrained crystal's, and the bare levels the strained film's.", "bare_work_function_eV": 2.71}, "fit": "3 cells of Sr(0001) on 4 of YOF(0001), with [01-10] along [1-210], in 49.7 Å² and 84 atoms; the film is strained by +2.2% and +2.2% in the plane and −0.9% along its normal", "values": {"electron_barrier_eV": 0.77, "hole_barrier_eV": 5.89, "work_of_separation_J_per_m2": 0.32, "shortest_distance_across_A": 2.65, "interface_dipole_eV": 1.07}, "standard_errors": {}, "definitions": {"electron_barrier_eV": "The substrate's conduction edge less the Fermi level.", "hole_barrier_eV": "The Fermi level less the substrate's valence edge.", "work_of_separation_J_per_m2": "The energy to part the interface into two relaxed slabs, with the film still strained.", "shortest_distance_across_A": "The shortest distance between an atom of the substrate and one of the film.", "interface_dipole_eV": "How far joining raises the film's levels against the substrate's, from where a common vacuum level puts them."}, "search": ["the learned potential PET-MAD, with D3's dispersion, relaxed 32 placings, and has a work of separation of 0.83 J/m² for this one", "YOF ends, before relaxing and in one cell of its face, in F, Y at 1.0 Å, O at 1.6 Å", "Sr ends, before relaxing and in one cell of its face, in Sr, Sr at 3.6 Å"], "other_endings": [], "bonding": "shortest distance across 2.65 Å (Sr–F, the film's atom first); contacts within 1.17 times their covalent radii and 0.7 Å of both atoms' shortest: Sr–F 6.0 per nm² at 2.65 Å", "structure": {"cell_A": [[7.572, 0.0, 0.0], [-3.786, 6.558, 0.0], [0.0, 0.0, 44.8]], "symbols": "F Y O O Y F F Y O O Y F F Y O O Y F F Y O O Y F F Y O O Y F F Y O O Y F F Y O O Y F F Y O O Y F F Y O O Y F F Y O O Y F F Y O O Y F F Y O O Y F Sr Sr Sr Sr Sr Sr Sr Sr Sr Sr Sr Sr", "substrate_atoms": 72, "positions_from_the_learned_potential_A": [[1.9, 1.1, 7.17], [0.0, 2.19, 8.23], [0.0, 0.0, 8.8], [0.0, 2.19, 10.48], [5.68, 3.28, 11.05], [1.89, 1.09, 12.11], [1.89, 3.28, 13.46], [1.89, 1.09, 14.51], [0.0, 2.19, 15.06], [1.89, 1.09, 16.78], [0.0, 2.19, 17.34], [0.0, 0.0, 18.38], [-0.0, 2.18, 19.81], [-1.88, 3.27, 20.74], [1.88, 1.11, 21.37], [1.9, 3.33, 23.11], [1.89, 1.14, 23.55], [0.25, 2.24, 25.0], [0.0, 4.38, 7.17], [-1.89, 5.46, 8.23], [-1.89, 3.28, 8.8], [-1.89, 5.47, 10.48], [7.57, 0.0, 11.05], [0.0, 4.37, 12.11], [-0.0, 6.56, 13.46], [0.0, 4.37, 14.51], [-1.89, 5.46, 15.06], [-0.0, 4.37, 16.78], [-1.89, 5.46, 17.34], [-1.89, 3.28, 18.38], [-1.9, 5.47, 19.8], [-0.0, 0.0, 20.75], [-0.0, 4.37, 21.37], [-0.05, 6.54, 23.11], [-0.0, 4.37, 23.59], [-1.98, 5.22, 25.0], [5.68, 1.1, 7.17], [3.79, 2.19, 8.23], [3.79, 0.0, 8.8], [3.79, 2.19, 10.48], [1.89, 3.28, 11.05], [5.68, 1.09, 12.11], [5.68, 3.28, 13.46], [5.68, 1.09, 14.51], [3.79, 2.19, 15.06], [5.68, 1.09, 16.78], [3.79, 2.19, 17.34], [3.79, 0.0, 18.38], [3.79, 2.19, 19.81], [1.89, 3.3, 20.74], [5.67, 1.07, 21.37], [-1.85, 3.25, 23.1], [5.64, 1.07, 23.55], [3.79, 2.19, 24.77], [3.79, 4.38, 7.17], [1.89, 5.46, 8.23], [1.89, 3.28, 8.8], [1.89, 5.47, 10.48], [3.79, 0.0, 11.05], [3.79, 4.37, 12.11], [3.79, 6.56, 13.46], [3.79, 4.37, 14.51], [1.89, 5.46, 15.06], [3.79, 4.37, 16.78], [1.89, 5.46, 17.34], [1.89, 3.28, 18.38], [1.9, 5.47, 19.8], [-0.01, 6.55, 20.74], [3.81, 4.38, 21.37], [0.0, 0.0, 23.16], [3.82, 4.35, 23.55], [1.73, 5.66, 25.0], [6.28, 2.18, 37.63], [5.01, 4.37, 34.21], [6.3, 2.17, 30.73], [-2.47, 4.39, 27.33], [2.49, 4.37, 37.63], [1.23, 6.55, 34.21], [2.51, 4.36, 30.73], [1.24, 6.48, 27.33], [-1.29, 6.55, 37.63], [1.23, 2.18, 34.21], [-1.28, 6.54, 30.73], [1.19, 2.22, 27.33]], "relaxed_positions_A": [[1.9, 1.1, 7.17], [0.0, 2.19, 8.23], [0.0, 0.0, 8.8], [0.0, 2.19, 10.48], [5.68, 3.28, 11.05], [1.89, 1.09, 12.11], [1.89, 3.28, 13.46], [1.89, 1.09, 14.51], [0.0, 2.19, 15.06], [1.89, 1.09, 16.78], [0.0, 2.19, 17.34], [0.0, 0.0, 18.38], [-0.0, 2.18, 19.75], [-1.88, 3.28, 20.79], [1.89, 1.1, 21.36], [1.88, 3.31, 23.05], [1.91, 1.1, 23.6], [0.16, 2.17, 24.79], [0.0, 4.38, 7.17], [-1.89, 5.46, 8.23], [-1.89, 3.28, 8.8], [-1.89, 5.47, 10.48], [7.57, 0.0, 11.05], [0.0, 4.37, 12.11], [0.0, 6.56, 13.46], [0.0, 4.37, 14.51], [-1.89, 5.46, 15.06], [0.0, 4.37, 16.78], [-1.89, 5.46, 17.34], [-1.89, 3.28, 18.38], [-1.9, 5.47, 19.75], [-0.0, -0.0, 20.8], [-0.0, 4.37, 21.34], [-0.02, 6.53, 23.05], [-0.0, 4.37, 23.65], [-1.99, 5.32, 24.79], [5.68, 1.1, 7.17], [3.79, 2.19, 8.23], [3.79, 0.0, 8.8], [3.79, 2.19, 10.48], [1.89, 3.28, 11.05], [5.68, 1.09, 12.11], [5.68, 3.28, 13.46], [5.68, 1.09, 14.51], [3.79, 2.19, 15.06], [5.68, 1.09, 16.78], [3.79, 2.19, 17.34], [3.79, 0.0, 18.38], [3.79, 2.19, 19.74], [1.89, 3.29, 20.79], [5.67, 1.09, 21.36], [-1.86, 3.28, 23.05], [5.67, 1.1, 23.6], [3.79, 2.19, 24.56], [3.79, 4.38, 7.17], [1.89, 5.46, 8.23], [1.89, 3.28, 8.8], [1.89, 5.47, 10.48], [3.79, 0.0, 11.05], [3.79, 4.37, 12.11], [3.79, 6.56, 13.46], [3.79, 4.37, 14.51], [1.89, 5.46, 15.06], [3.79, 4.37, 16.78], [1.89, 5.46, 17.34], [1.89, 3.28, 18.38], [1.9, 5.47, 19.75], [-0.01, 6.55, 20.79], [3.79, 4.37, 21.36], [0.0, -0.0, 23.06], [3.78, 4.36, 23.6], [1.82, 5.61, 24.79], [6.3, 2.18, 37.54], [5.04, 4.36, 34.12], [6.29, 2.18, 30.67], [-2.4, 4.51, 27.27], [2.52, 4.36, 37.54], [1.25, 6.55, 34.12], [2.53, 4.36, 30.67], [1.32, 6.38, 27.27], [-1.27, 6.55, 37.54], [1.25, 2.17, 34.12], [-1.26, 6.57, 30.67], [1.07, 2.22, 27.27]], "largest_force_eV_per_A": 0.031}, "run_times": ["structure search with the learned potential PET-MAD and D3 (84 atoms): 123 s on 16 vCPUs (AMD EPYC).", "r²SCAN+rVV10 potentials and edges of a bulk crystal in our DFT code (6 atoms): 11 s on 16 vCPUs (AMD EPYC).", "HSE06 band edges of a bulk crystal in our DFT code (6 atoms): 9 s on 16 vCPUs (AMD EPYC).", "r²SCAN+rVV10 relaxation of a slab in our DFT code, 2 runs (72 to 84 atoms): 42 to 1,078 s each on 16 vCPUs (AMD EPYC, Intel Xeon).", "r²SCAN+rVV10 single point of a slab in our DFT code, 2 runs (72 to 84 atoms): 68 to 384 s each on 16 vCPUs (AMD EPYC, Intel Xeon).", "r²SCAN+rVV10 relaxation of a slab in our DFT code (12 atoms): 38 s on 16 vCPUs (Intel Xeon).", "r²SCAN+rVV10 single point of a slab in our DFT code (12 atoms): 51 s on 16 vCPUs (Intel Xeon)."]}